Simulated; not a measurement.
{"material": "Fm-3m ScSb(100) on Fm-3m CrN(100)", "family": "metals on semiconductors and insulators", "design": {"substrate": "CrN", "film": "ScSb", "fit": 1}, "method": "One abrupt interface between two stoichiometric slabs in vacuum, at 0 K, with the film strained to the substrate. Indices are on the axes of each space group's standard setting. Each crystal was relaxed beforehand in r²SCAN+rVV10 in VASP. The learned potential PET-MAD ranked its faces and endings, and with D3 chose the arrangement, and but for magnetic metals and some other magnets set the film's thinning and inner displacements and each slab's far face, which DFT holds as they are. r²SCAN+rVV10 in our DFT code (PAW, 480 eV, dipole correction) relaxed up to 6 Å on each side of the interface, and the same atoms of each slab alone, for up to three pairs of endings. The values are those of the pair with the highest work of separation less the cost of its two cuts, which is the potential's less what the bare slabs gain in DFT. Band edges are those of the unstrained bulk crystals in HSE06, plus any spin–orbit shift from r²SCAN in VASP, lined up by the atoms' potentials in each slab's middle, and followed to the interface along any field there.", "check_against_measurements": {"summary": "The barriers were compared with published measurements on 249 pairs, whatever face was measured and with a pair's two barriers related by its measured gap, and were 0.45 eV off for electrons and 0.53 for holes (root mean square), with the largest misses on wide gaps. Their differences between two substrates under one metal beat predicting none, though for electrons only narrowly without the gaps of over 5 eV, but those between two metals on one substrate didn't: they were 0.44 eV off against 0.38, though 70% of those measured at 0.2 eV or more had the right sign. The works were compared with those of 62 pairs, mostly from liquid drops on ceramics or glass and then raised by 28% (the median by which the solid metals' calculated surface energies exceed their liquids' measured surface tensions), and were 0.76 J/m² too high on average, most of all on nitrides, SiC and diamond, and their differences were worse than predicting none (1.04 against 0.54 J/m²). The dipole is unchecked. Where two metals' barriers were calculated to differ by 0.65 eV or more, the measured difference was typically a third of that, so a ranking of metals is the calculation's, and may not hold in real contacts. The 25 electron barriers that were calculated at 0.6 eV or less, with 1.5 eV or more for holes, were 0.5 eV too low on average. About a fifth of the library was added after this comparison: most of its magnets, ordered alloys and semimetals, every crystal of over 24 atoms, and those with Pr, Nd or a noble gas. Eleven electron barriers with those metals, seven of them Cr's, were then 0.77 eV off, or 0.43 without Cr on BN, which was 2.2 eV too low. Three more were stopped unfinished.", "properties": {"electron barrier": {"bar": "missed, with an error in a change of substrate of 0.63 eV, against a bar of 0.40 and 1.31 for predicting no change", "least_change_taken_as_resolved": "0.65 eV"}, "hole barrier": {"bar": "missed, with an error in a change of substrate of 0.80 eV, against a bar of 0.40 and 1.71 for predicting no change", "least_change_taken_as_resolved": "0.8 eV"}}, "failed": {"a barrier's change between two metals on one substrate": "an error of 0.44 eV, against a bar of 0.40 and 0.38 for predicting no change", "work of separation": "an error in a change of 1.04 J/m², against a bar of 0.45 and 0.54 for predicting no change"}}, "known_limit": "Against measurements of liquid metals on crystals with a gap, this method's works of separation did worse than predicting no change. They are those of ideal, clean faces, and can be many times the measured ones, above all on diamond, SiC and nitrides. Our DFT code often warns that a k-mesh, which is shifted off Γ, lacks the crystal's symmetry. For 107 bulk crystals with that warning, the HSE06 gaps were within 0.1 eV of VASP's. Its effect on the slabs is untested.", "warnings": ["Real CrN has another antiferromagnetic order than this one.", "HSE06 can miss a magnet's gap by over 1 eV. It makes those of iron(III)'s and chromium(III)'s oxides too wide, and those of manganese(II)'s compounds too narrow.", "Nothing tests how far the two crystals would react in time, or whether this interface could be grown. Other faces, endings or oxygen contents can give very different values."], "caution": "Some of these results are doubtful; see the notes after them.", "substrate": {"formula": "CrN", "space_group": "Fm-3m", "lattice_lengths_A": [4.15, 4.15, 4.15], "face": "(100)", "cells_in_the_ending": 1, "outer_planes_before_relaxing": "Cr₂N₂, Cr₂N₂ at 2.1 Å", "on_the_relaxed_bare_face": "each element's outermost atom lies at a depth of 0.0 Å for N and 0.1 Å for Cr", "space_group_note": "The group is that without the spins. The cell was relaxed in a magnetic order of lower symmetry.", "hse06_gap_eV": 1.62, "r2scan_rvv10_gap_without_spin_orbit_coupling_eV": 0.29, "spin_orbit_coupling_included": false, "bare_ionisation_energy_eV": 4.9, "bare_electron_affinity_eV": 3.28}, "film": {"formula": "ScSb", "space_group": "Fm-3m", "lattice_lengths_A": [5.872, 5.872, 5.872], "face": "(100)", "cells_in_the_ending": 1, "outer_planes_before_relaxing": "ScSb, ScSb at 2.9 Å", "on_the_relaxed_bare_face": "each element's outermost atom lies at a depth of 0.0 Å for Sb and 0.3 Å for Sc", "note": "The lattice lengths are the unstrained crystal's, and the bare levels the strained film's.", "bare_work_function_eV": 4.27}, "fit": "2 cells of ScSb(100) on 2 of CrN(100), with [010] along [01-1], in 34.4 Å² and 104 atoms; the film is strained by +1.7% and −1.8% in the plane and +0.2% along its normal", "values": {"electron_barrier_eV": 0.52, "hole_barrier_eV": 1.1, "work_of_separation_J_per_m2": 1.47, "shortest_distance_across_A": 2.27, "interface_dipole_eV": 0.47}, "standard_errors": {}, "definitions": {"electron_barrier_eV": "The substrate's conduction edge less the Fermi level.", "hole_barrier_eV": "The Fermi level less the substrate's valence edge.", "work_of_separation_J_per_m2": "The energy to part the interface into two relaxed slabs, with the film still strained.", "shortest_distance_across_A": "The shortest distance between an atom of the substrate and one of the film.", "interface_dipole_eV": "How far joining raises the film's levels against the substrate's, from where a common vacuum level puts them."}, "search": ["the learned potential PET-MAD, with D3's dispersion, relaxed 32 placings, and has a work of separation of 0.65 J/m² for this one", "CrN ends, before relaxing and in one cell of its face, in Cr₂N₂, Cr₂N₂ at 2.1 Å", "ScSb ends, before relaxing and in one cell of its face, in ScSb, ScSb at 2.9 Å", "the potential has no spin, and was given Al in place of Cr", "in the search, magnetic CrN kept its bulk's structure throughout"], "other_endings": [], "bonding": "shortest distance across 2.27 Å (Sc–N, the film's atom first); contacts within 1.17 times their covalent radii and 0.7 Å of both atoms' shortest: Sc–N 5.8 per nm² at 2.27 Å, Sb–Cr 5.8 per nm² at 3.25 Å", "magnetism": ["bulk CrN is antiferromagnetic, with 2.8 µB on Cr, which came lowest from 3 collinear starts in VASP's r²SCAN before it was relaxed, by 23 meV for each magnetic atom; longer and non-collinear orders weren't tried, and the real crystal's may differ", "in our DFT code's spheres, which differ from VASP's, its magnetic atoms nearest the interface have 2.4 µB on Cr, against 2.3 µB on Cr at the bare face; inside the slab they have 2.3 to 2.4 µB on Cr", "CrN's cells are counted as magnetic ones, and its slab's moments needn't cancel", "with spins started as in the bulk, the joined cell has 0.0 µB, and its parts 0.0"], "moments_of_the_structures_atoms_bohr_magnetons": [2.42, -0.0, -2.42, 0.0, 2.35, 0.04, -2.35, -0.04, 2.37, -0.0, -2.37, 0.0, 2.36, -0.0, -2.36, 0.0, 2.36, 0.0, -2.36, -0.0, 2.37, 0.0, -2.36, -0.0, 2.37, 0.0, -2.37, 0.0, 2.33, -0.0, -2.37, -0.0, 2.36, -0.01, -2.36, -0.01, 2.34, -0.02, -2.23, 0.02, 2.38, 0.01, -2.38, 0.0, 2.42, -0.0, -2.42, 0.0, 2.35, 0.04, -2.35, -0.04, 2.37, -0.0, -2.37, 0.0, 2.36, -0.0, -2.36, 0.0, 2.36, 0.0, -2.36, -0.0, 2.36, 0.0, -2.37, -0.0, 2.37, -0.0, -2.37, -0.0, 2.37, -0.0, -2.33, 0.0, 2.36, 0.01, -2.36, 0.01, 2.23, -0.02, -2.34, 0.02, 2.38, -0.0, -2.38, -0.01, -0.0, -0.0, 0.0, -0.0, 0.0, -0.0, 0.01, -0.01, 0.0, 0.0, -0.0, 0.0, -0.0, 0.0, -0.01, 0.01], "structure": {"cell_A": [[0.0, 5.765, 0.0], [-5.971, 0.0, 0.0], [0.0, 0.0, 46.08]], "symbols": "Cr N Cr N Cr N Cr N Cr N Cr N Cr N Cr N Cr N Cr N Cr N Cr N Cr N Cr N Cr N Cr N Cr N Cr N Cr N Cr N Cr N Cr N Cr N Cr N Cr N Cr N Cr N Cr N Cr N Cr N Cr N Cr N Cr N Cr N Cr N Cr N Cr N Cr N Cr N Cr N Cr N Cr N Cr N Cr N Sc Sb Sc Sb Sc Sb Sc Sb Sc Sb Sc Sb Sc Sb Sc Sb", "substrate_atoms": 88, "positions_from_the_learned_potential_A": [[-0.0, 1.84, 6.68], [-1.49, 3.28, 6.68], [-0.0, 4.72, 6.68], [-1.49, 0.4, 6.68], [-1.49, 3.38, 8.75], [-0.0, 4.83, 8.75], [-1.49, 0.5, 8.75], [-0.0, 1.94, 8.75], [-0.0, 4.93, 10.82], [-1.49, 0.61, 10.82], [-0.0, 2.05, 10.82], [-1.49, 3.49, 10.82], [-1.49, 0.71, 12.89], [-0.0, 2.15, 12.89], [-1.49, 3.59, 12.89], [-0.0, 5.03, 12.89], [-0.0, 2.26, 14.97], [-1.49, 3.7, 14.97], [-0.0, 5.14, 14.97], [-1.49, 0.82, 14.97], [-1.49, 3.8, 17.04], [-0.0, 5.24, 17.04], [-1.49, 0.92, 17.04], [-0.0, 2.36, 17.04], [-0.0, 5.35, 19.11], [-1.49, 1.02, 19.11], [-0.0, 2.47, 19.11], [-1.49, 3.91, 19.11], [-1.49, 1.13, 21.18], [-0.0, 2.57, 21.18], [-1.49, 4.01, 21.18], [-0.0, 5.45, 21.18], [-0.0, 2.67, 23.26], [-1.49, 4.12, 23.26], [-0.0, 5.56, 23.26], [-1.49, 1.23, 23.26], [-1.49, 4.22, 25.33], [0.0, 5.66, 25.33], [-1.49, 1.34, 25.33], [-0.0, 2.78, 25.33], [-2.99, -0.0, 27.4], [-1.49, 1.44, 27.4], [-2.99, 2.88, 27.4], [-1.49, 4.32, 27.4], [-2.99, 1.84, 6.68], [-4.48, 3.28, 6.68], [-2.99, 4.72, 6.68], [-4.48, 0.4, 6.68], [-4.48, 3.38, 8.75], [-2.99, 4.83, 8.75], [-4.48, 0.5, 8.75], [-2.99, 1.94, 8.75], [-2.99, 4.93, 10.82], [-4.48, 0.61, 10.82], [-2.99, 2.05, 10.82], [-4.48, 3.49, 10.82], [-4.48, 0.71, 12.89], [-2.99, 2.15, 12.89], [-4.48, 3.59, 12.89], [-2.99, 5.03, 12.89], [-2.99, 2.26, 14.97], [-4.48, 3.7, 14.97], [-2.99, 5.14, 14.97], [-4.48, 0.82, 14.97], [-4.48, 3.8, 17.04], [-2.99, 5.24, 17.04], [-4.48, 0.92, 17.04], [-2.99, 2.36, 17.04], [-2.99, 5.35, 19.11], [-4.48, 1.02, 19.11], [-2.99, 2.47, 19.11], [-4.48, 3.91, 19.11], [-4.48, 1.13, 21.18], [-2.99, 2.57, 21.18], [-4.48, 4.01, 21.18], [-2.99, 5.45, 21.18], [-2.99, 2.67, 23.26], [-4.48, 4.12, 23.26], [-2.99, 5.56, 23.26], [-4.48, 1.23, 23.26], [-4.48, 4.22, 25.33], [-2.99, 5.66, 25.33], [-4.48, 1.34, 25.33], [-2.99, 2.78, 25.33], [0.0, 0.0, 27.4], [-4.48, 1.44, 27.4], [0.0, 2.88, 27.4], [-4.48, 4.32, 27.4], [-1.48, 1.4, 39.1], [-4.46, 1.4, 39.4], [-4.46, 1.4, 36.37], [-1.48, 1.4, 36.27], [-1.47, 1.41, 33.35], [-4.46, 1.41, 33.41], [-4.46, 1.42, 30.53], [-1.47, 1.41, 30.38], [-4.46, 4.29, 39.1], [-1.48, 4.29, 39.4], [-1.48, 4.28, 36.37], [-4.46, 4.28, 36.27], [-4.46, 4.29, 33.35], [-1.48, 4.3, 33.41], [-1.48, 4.29, 30.53], [-4.46, 4.3, 30.38]], "relaxed_positions_A": [[0.0, 1.84, 6.68], [-1.49, 3.28, 6.68], [0.0, 4.72, 6.68], [-1.49, 0.4, 6.68], [-1.49, 3.38, 8.75], [0.0, 4.83, 8.75], [-1.49, 0.5, 8.75], [0.0, 1.94, 8.75], [0.0, 4.93, 10.82], [-1.49, 0.61, 10.82], [0.0, 2.05, 10.82], [-1.49, 3.49, 10.82], [-1.49, 0.71, 12.89], [0.0, 2.15, 12.89], [-1.49, 3.59, 12.89], [0.0, 5.03, 12.89], [0.0, 2.26, 14.97], [-1.49, 3.7, 14.97], [0.0, 5.14, 14.97], [-1.49, 0.82, 14.97], [-1.49, 3.8, 17.04], [0.0, 5.24, 17.04], [-1.49, 0.92, 17.04], [0.0, 2.36, 17.04], [0.0, 5.35, 19.11], [-1.49, 1.02, 19.11], [0.0, 2.47, 19.11], [-1.49, 3.91, 19.11], [-1.49, 1.13, 21.18], [0.0, 2.57, 21.18], [-1.49, 4.01, 21.18], [0.0, 5.45, 21.18], [-0.0, 2.67, 23.26], [-1.49, 4.11, 23.29], [0.0, 5.55, 23.26], [-1.49, 1.23, 23.21], [-1.49, 4.22, 25.35], [-0.01, 5.65, 25.35], [-1.49, 1.35, 25.31], [0.01, 2.77, 25.35], [-2.99, 0.0, 27.4], [-1.49, 1.44, 27.26], [-2.98, 2.89, 27.4], [-1.49, 4.31, 27.55], [-2.99, 1.84, 6.68], [-4.48, 3.28, 6.68], [-2.99, 4.72, 6.68], [-4.48, 0.4, 6.68], [-4.48, 3.38, 8.75], [-2.99, 4.83, 8.75], [-4.48, 0.5, 8.75], [-2.99, 1.94, 8.75], [-2.99, 4.93, 10.82], [-4.48, 0.61, 10.82], [-2.99, 2.05, 10.82], [-4.48, 3.49, 10.82], [-4.48, 0.71, 12.89], [-2.99, 2.15, 12.89], [-4.48, 3.59, 12.89], [-2.99, 5.03, 12.89], [-2.99, 2.26, 14.97], [-4.48, 3.7, 14.97], [-2.99, 5.14, 14.97], [-4.48, 0.82, 14.97], [-4.48, 3.8, 17.04], [-2.99, 5.24, 17.04], [-4.48, 0.92, 17.04], [-2.99, 2.36, 17.04], [-2.99, 5.35, 19.11], [-4.48, 1.02, 19.11], [-2.99, 2.47, 19.11], [-4.48, 3.91, 19.11], [-4.48, 1.13, 21.18], [-2.99, 2.57, 21.18], [-4.48, 4.01, 21.18], [-2.99, 5.45, 21.18], [-2.98, 2.67, 23.26], [-4.48, 4.11, 23.21], [-2.99, 5.55, 23.26], [-4.48, 1.23, 23.29], [-4.48, 4.23, 25.31], [-2.98, 5.65, 25.35], [-4.48, 1.34, 25.35], [-2.99, 2.77, 25.35], [0.0, 0.01, 27.4], [-4.48, 1.43, 27.55], [-0.0, 2.89, 27.4], [-4.48, 4.33, 27.26], [-1.47, 1.4, 38.6], [-4.46, 1.4, 38.91], [-4.46, 1.4, 35.87], [-1.47, 1.4, 35.78], [-1.47, 1.4, 32.89], [-4.46, 1.4, 32.87], [-4.47, 1.42, 29.82], [-1.48, 1.41, 29.92], [-4.46, 4.29, 38.6], [-1.47, 4.28, 38.91], [-1.47, 4.28, 35.87], [-4.46, 4.28, 35.78], [-4.46, 4.28, 32.89], [-1.47, 4.28, 32.87], [-1.49, 4.3, 29.82], [-4.47, 4.3, 29.92]], "largest_force_eV_per_A": 0.053}, "notes_on_the_results": {"warnings": ["Alone, the slab of CrN has states deep in its gap, as a face that isn't fully reconstructed does. Its bare levels, the dipole and the work may therefore be far from a real surface's, and so may the line-up where the crystals hardly bond."]}, "run_times": ["structure search with the learned potential PET-MAD and D3 (104 atoms): 100 s on 16 vCPUs (AMD EPYC).", "r²SCAN+rVV10 potentials and edges of a bulk crystal in our DFT code (4 atoms): 5 s on 16 vCPUs (AMD EPYC).", "HSE06 band edges of a bulk crystal in our DFT code (4 atoms): 26 s on 16 vCPUs (Intel Xeon).", "r²SCAN+rVV10 relaxation of a slab in our DFT code, 3 runs (16 to 104 atoms): 28 to 2,702 s each on 16 vCPUs (AMD EPYC, Intel Xeon).", "r²SCAN+rVV10 single point of a slab in our DFT code (104 atoms): 216 s on 60 vCPUs (AMD EPYC).", "r²SCAN+rVV10 single point of a slab in our DFT code, 2 runs (16 to 88 atoms): 17 to 132 s each on 16 vCPUs (AMD EPYC)."]}